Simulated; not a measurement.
{"series": "Single impacts of He on bare W(100), along the normal, aimed at point 17 of an evenly scattered sequence", "what_changes": "the impact's energy", "about": "These values are gathered from the members' own records, and the series may have further members that aren't given here. A pair of members is compared in the methods that have both. The methods disagree on it if two put it in opposite orders, each by more than any stated margin, and it's otherwise too close to tell if one is within that margin. Signs are counted likewise. A percentage is null where the mean size is within the margin. Agreement between methods doesn't show that they're right.", "quantities": [{"quantity": "the share of its energy that the projectile takes away, in %", "methods_and_checks": ["Each value is from one trajectory of a neutral atom into a slab at rest, by Born–Oppenheimer dynamics in VASP in the functional that is named. In r²SCAN this method passed our check against measured scattering and trapping of noble gases on Pt and W, which doesn't test damage or sputtering. The periodic cells are small, which can change what leaves and the damage. Such cells were tested against much larger ones with Ar, on a learned potential. Where either cell lost an atom off its top, both lost as many in about 70%. The counts of broken bonds differed by 28% of their mean. Bonds are judged by distance."], "members": [{"member": "8 eV", "note": "In r²SCAN: The He is reflected, and keeps 6.24 eV (77.9% of its energy). Nothing else leaves within 136 fs. No bond is left broken or new.", "r²SCAN": 77.9}, {"member": "15 eV", "note": "In r²SCAN: The He is still trapped at the end, and once relaxed lies 8.4 Å beneath the host's top, 1.85 Å from the nearest W. Nothing leaves within 312 fs. Once relaxed, the slab's remaining atoms are within 0.2 Å of their places, and no bond between them is broken or new.", "r²SCAN": 0.0}, {"member": "25 eV", "note": "In r²SCAN: The He is reflected, and keeps 7.16 eV (28.7% of its energy). Nothing else leaves within 539 fs. Once relaxed, atoms of the slab that have moved by over 1 Å: 1 W (it began level with the host's top). The furthest move is 2.78 Å. Bonds between its remaining atoms that are broken: 6 W–W. New ones: 1 W–W (2.47 Å). Its own record lists a doubt.", "r²SCAN": 28.7}]}, {"quantity": "the projectile's greatest depth beneath the host's highest atom, in Å", "methods_and_checks": ["Each value is from one trajectory of a neutral atom into a slab at rest, by Born–Oppenheimer dynamics in VASP in the functional that is named. In r²SCAN this method passed our check against measured scattering and trapping of noble gases on Pt and W, which doesn't test damage or sputtering."], "members": [{"member": "8 eV", "r²SCAN": 1.01}, {"member": "15 eV", "r²SCAN": 6.79}, {"member": "25 eV", "note": "Its own record lists a doubt.", "r²SCAN": 4.27}]}, {"quantity": "the greatest kinetic energy of any of the slab's atoms, in eV", "methods_and_checks": ["Each value is from one trajectory of a neutral atom into a slab at rest, by Born–Oppenheimer dynamics in VASP in the functional that is named. In r²SCAN this method passed our check against measured scattering and trapping of noble gases on Pt and W, which doesn't test damage or sputtering."], "members": [{"member": "8 eV", "r²SCAN": 0.45}, {"member": "15 eV", "r²SCAN": 1.34}, {"member": "25 eV", "note": "Its own record lists a doubt.", "r²SCAN": 1.87}]}, {"quantity": "the potential energy at the step with the greatest force on the projectile, in eV", "methods_and_checks": ["Single points in VASP on structures from one r²SCAN trajectory for each member, counted from the slab at rest and the projectile far away. All the methods share those structures, and what an impact leaves is partly chance, so their agreement doesn't make a jump between members a trend. No such energy has been checked against a measurement."], "members": [{"member": "8 eV", "r²SCAN": 7.42, "r²SCAN+rVV10": 7.36, "PBEsol": 6.98, "RPBE": 7.86}, {"member": "15 eV", "r²SCAN": 11.92, "r²SCAN+rVV10": 11.87, "PBEsol": 11.38, "RPBE": 12.41}, {"member": "25 eV", "note": "Its own record lists a doubt.", "r²SCAN": 23.57, "r²SCAN+rVV10": 23.5, "PBEsol": 22.96, "RPBE": 24.01}], "agreement": {"margin": 0.2, "all methods": {"on_each_member's_sign": {"agree": 3, "disagree": 0}, "on_each_pair's_order": {"agree": 3, "disagree": 0}}, "r²SCAN+rVV10 against r²SCAN": {"on_each_member's_sign": {"agree": 3, "disagree": 0}, "on_each_pair's_order": {"agree": 3, "disagree": 0}, "mean_difference": -0.06, "mean_absolute_difference_as_percent_of_the_mean_size": 0.4, "mean_absolute_difference_in_changes_between_members_as_percent_of_their_mean_size": 0.1}, "PBEsol against r²SCAN": {"on_each_member's_sign": {"agree": 3, "disagree": 0}, "on_each_pair's_order": {"agree": 3, "disagree": 0}, "mean_difference": -0.53, "mean_absolute_difference_as_percent_of_the_mean_size": 3.7, "mean_absolute_difference_in_changes_between_members_as_percent_of_their_mean_size": 1.1}, "RPBE against r²SCAN": {"on_each_member's_sign": {"agree": 3, "disagree": 0}, "on_each_pair's_order": {"agree": 3, "disagree": 0}, "mean_difference": 0.457, "mean_absolute_difference_as_percent_of_the_mean_size": 3.2, "mean_absolute_difference_in_changes_between_members_as_percent_of_their_mean_size": 0.3}}}, {"quantity": "the lasting energy of the relaxed slab and of all that left it, in eV", "methods_and_checks": ["Single points in VASP on structures from one r²SCAN trajectory for each member, counted from the slab at rest and the projectile far away. All the methods share those structures, and what an impact leaves is partly chance, so their agreement doesn't make a jump between members a trend. No such energy has been checked against a measurement. The periodic cells are small, which can change what leaves and the damage. Such cells were tested against much larger ones with Ar, on a learned potential. Where either cell lost an atom off its top, both lost as many in about 70%. The counts of broken bonds differed by 28% of their mean. Bonds are judged by distance."], "members": [{"member": "8 eV", "note": "No bond is left broken or new."}, {"member": "15 eV", "note": "One k-point couples the damage to its periodic images, so each method's value includes +0.09 eV, by which a shifted 2×2 mesh changes r²SCAN's on the same structures.", "r²SCAN": 5.83, "r²SCAN+rVV10": 5.8, "PBEsol": 5.59, "RPBE": 6.14}, {"member": "25 eV", "note": "One k-point couples the damage to its periodic images, so each method's value includes +0.05 eV, by which a shifted 2×2 mesh changes r²SCAN's on the same structures. Its own record lists a doubt.", "r²SCAN": 1.59, "r²SCAN+rVV10": 1.69, "PBEsol": 1.48, "RPBE": 1.29}], "agreement": {"margin": 0.3, "all methods": {"on_each_member's_sign": {"agree": 2, "disagree": 0}, "on_each_pair's_order": {"agree": 1, "disagree": 0}}, "r²SCAN+rVV10 against r²SCAN": {"on_each_member's_sign": {"agree": 2, "disagree": 0}, "on_each_pair's_order": {"agree": 1, "disagree": 0}, "mean_difference": 0.035, "mean_absolute_difference_as_percent_of_the_mean_size": 1.8, "mean_absolute_difference_in_changes_between_members_as_percent_of_their_mean_size": 3.1}, "PBEsol against r²SCAN": {"on_each_member's_sign": {"agree": 2, "disagree": 0}, "on_each_pair's_order": {"agree": 1, "disagree": 0}, "mean_difference": -0.175, "mean_absolute_difference_as_percent_of_the_mean_size": 4.7, "mean_absolute_difference_in_changes_between_members_as_percent_of_their_mean_size": 3.1}, "RPBE against r²SCAN": {"on_each_member's_sign": {"agree": 2, "disagree": 0}, "on_each_pair's_order": {"agree": 1, "disagree": 0}, "mean_difference": 0.005, "mean_absolute_difference_as_percent_of_the_mean_size": 8.2, "mean_absolute_difference_in_changes_between_members_as_percent_of_their_mean_size": 14.4}}}]}